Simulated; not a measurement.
{"material": "Cm AlGa₃N₄(010) [wurtzite (11-20)] on P-31m SrSb₂O₆(10-12)", "family": "junctions of semiconductors and insulators", "design": {"substrate": "SrSb2O6", "film": "AlGa3N4", "fit": 1}, "method": "One abrupt interface between two stoichiometric slabs in vacuum, at 0 K, with the film strained to the substrate. Indices are on the axes of each space group's standard setting. Each crystal was relaxed beforehand in r²SCAN+rVV10 in VASP. The learned potential PET-MAD ranked its faces and endings, and with D3 chose the arrangement, and but for magnetic metals and some other magnets set the film's thinning and inner displacements and each slab's far face, which DFT holds as they are. r²SCAN+rVV10 in our DFT code (PAW, 480 eV, dipole correction) relaxed up to 6 Å on each side of the interface, and the same atoms of each slab alone, for up to three pairs of endings. The values are those of the pair with the highest work of separation less the cost of its two cuts, which is the potential's less what the bare slabs gain in DFT. Band edges are those of the unstrained bulk crystals in HSE06, plus any spin–orbit shift from r²SCAN in VASP, lined up by the atoms' potentials in each slab's middle, and followed to the interface along any field there.", "check_against_measurements": {"summary": "The valence offsets were compared with published measurements on 103 pairs, whatever face was measured, and the conduction offsets on 40, many of them derived from measured gaps. They were 0.91 and 0.93 eV off (root mean square). Half of the valence offsets were within 0.38 eV, but 19 missed by over 1 eV, and the worst by 3.9 eV. Sorted afterwards, those with a face that is said to be made neutral by a partly filled plane, or with a warning of a field, did no better than predicting no change, and those with a gap of over 6 eV were about 1.2 eV off. The work and the dipole are unchecked. About a fifth of the library was added after this comparison: most of its magnets, ordered alloys and semimetals, every crystal of over 24 atoms, and those with Pr, Nd or a noble gas.", "properties": {"valence offset": {"bar": "missed, with a mean error in a change of 0.92 eV, against a bar of 0.35 and 1.76 for predicting no change", "least_change_taken_as_resolved": "0.95 eV"}, "conduction offset": {"bar": "missed, with a mean error in a change of 0.70 eV, against a bar of 0.35 and 1.42 for predicting no change", "least_change_taken_as_resolved": "0.95 eV"}}}, "known_limit": "Our DFT code often warns that a k-mesh, which is shifted off Γ, lacks the crystal's symmetry. For 107 bulk crystals with that warning, the HSE06 gaps were within 0.1 eV of VASP's. Its effect on the slabs is untested.", "warnings": ["AlGa₃N₄ is a small ordered cell, which stands for a crystal whose mixed atoms are usually disordered. Its gap and band edges may differ from a random one's by a few tenths of an eV.", "Nothing tests how far the two crystals would react in time, or whether this interface could be grown. Other faces, endings or oxygen contents can give very different values."], "caution": "Some of these results are doubtful; see the notes after them.", "substrate": {"formula": "SrSb2O6", "space_group": "P-31m", "lattice_lengths_A": [5.286, 5.286, 5.347], "face": "(10-12)", "cells_in_the_ending": 1, "outer_planes_before_relaxing": "SbO, O at 0.5 Å, SrO₂ at 1.0 Å, SbO at 1.6 Å", "on_the_relaxed_bare_face": "each element's outermost atom lies at a depth of 0.0 Å for O, 0.7 Å for Sb and 1.1 Å for Sr", "hse06_gap_eV": 4.86, "r2scan_rvv10_gap_without_spin_orbit_coupling_eV": 3.7, "spin_orbit_coupling_included": true, "bare_ionisation_energy_eV": 8.81, "bare_electron_affinity_eV": 3.95}, "film": {"formula": "AlGa3N4", "space_group": "Cm", "lattice_lengths_A": [11.642, 3.161, 5.475], "face": "(010)", "cells_in_the_ending": 1, "outer_planes_before_relaxing": "AlGa₃N₄, AlGa₃N₄ at 1.6 Å", "on_the_relaxed_bare_face": "each element's outermost atom lies at a depth of 0.0 Å for N, 0.2 Å for Ga and 0.3 Å for Al", "note": "The lattice lengths are the unstrained crystal's, and the bare levels the strained film's.", "hse06_gap_eV": 3.73, "r2scan_rvv10_gap_without_spin_orbit_coupling_eV": 2.87, "spin_orbit_coupling_included": true, "bare_ionisation_energy_eV": 6.69, "bare_electron_affinity_eV": 2.96}, "fit": "1 cell of AlGa₃N₄(010) on 1 of SrSb₂O₆(10-12), with [001] along [1-210], in 56.0 Å² and 168 atoms; the film is strained by +3.2% and −3.5% in the plane and +0.6% along its normal", "values": {"valence_offset_eV": 2.8, "conduction_offset_eV": 1.68, "work_of_separation_J_per_m2": 1.84, "shortest_distance_across_A": 1.83, "interface_dipole_eV": 0.68, "alignment": "staggered (type II), with the lower conduction edge in SrSb₂O₆ and the higher valence edge in AlGa₃N₄"}, "standard_errors": {}, "definitions": {"valence_offset_eV": "The film's valence edge less the substrate's.", "conduction_offset_eV": "The film's conduction edge less the substrate's.", "work_of_separation_J_per_m2": "The energy to part the interface into two relaxed slabs, with the film still strained.", "shortest_distance_across_A": "The shortest distance between an atom of the substrate and one of the film.", "interface_dipole_eV": "How far joining raises the film's levels against the substrate's, from where a common vacuum level puts them."}, "search": ["the learned potential PET-MAD, with D3's dispersion, relaxed 32 placings, and has a work of separation of 1.89 J/m² for this one", "SrSb₂O₆ ends, before relaxing and in one cell of its face, in SbO, O at 0.5 Å, SrO₂ at 1.0 Å, SbO at 1.6 Å", "AlGa₃N₄ ends, before relaxing and in one cell of its face, in AlGa₃N₄, AlGa₃N₄ at 1.6 Å", "AlGa₃N₄'s indices are on its ordered cell's axes, and its (010) is the (11-20) face of its parent wurtzite"], "other_endings": [], "bonding": "shortest distance across 1.83 Å (Al–O, the film's atom first); contacts within 1.17 times their covalent radii and 0.7 Å of both atoms' shortest: Al–O 1.8 per nm² at 1.83 Å, Ga–O 3.6 per nm² at 1.96–2.06 Å, N–Sb 1.8 per nm² at 1.99 Å, N–Sr 1.8 per nm² at 2.75 Å", "structure": {"cell_A": [[5.286, 0.0, 0.0], [0.0, 10.603, 0.0], [0.0, 0.0, 50.4]], "symbols": "O Sb O O Sr O O Sb O O Sb O O Sr O O Sb O O Sb O O Sr O O Sb O O Sb O O Sr O O Sb O O Sb O O Sr O O Sb O O Sb O O Sr O O Sb O O Sb O O Sr O O Sb O O Sb O O Sr O O Sb O Ga Ga Ga Al N N N N Ga Ga Ga Al N N N N Ga Ga Ga Al N N N N Ga Ga Ga Al N N N N Ga Ga Ga Al N N N N Ga Ga Ga Al N N N N Ga Ga Ga Al N N N N Ga Ga Ga Al N N N N Ga Ga Ga Al N N N N Ga Ga Ga Al N N N N Ga Ga Ga Al N N N N Ga Ga Ga Al N N N N", "substrate_atoms": 72, "positions_from_the_learned_potential_A": [[3.18, 9.72, 6.66], [2.91, 7.9, 7.32], [2.02, 6.42, 6.65], [1.01, 0.94, 7.46], [2.6, 4.29, 7.78], [4.48, 7.19, 7.99], [3.61, 1.9, 8.02], [2.61, 0.16, 8.3], [1.99, 8.86, 8.77], [0.6, 3.42, 8.92], [5.28, 1.49, 9.06], [4.27, 10.4, 9.36], [3.61, 4.82, 9.89], [5.27, 8.17, 10.02], [1.64, 0.8, 9.96], [1.0, 5.81, 10.42], [5.28, 4.1, 10.71], [4.62, 2.24, 10.83], [3.29, 7.29, 11.33], [2.63, 5.42, 11.52], [1.64, 3.71, 11.77], [1.0, 8.79, 12.19], [2.64, 1.44, 12.27], [4.29, 4.69, 12.36], [3.64, 9.76, 12.76], [2.64, 8.06, 13.04], [1.99, 6.18, 13.23], [0.65, 0.65, 13.63], [0.0, 9.38, 13.81], [4.29, 7.67, 14.1], [3.64, 2.14, 14.5], [-0.0, 5.39, 14.58], [1.65, 8.65, 14.67], [1.0, 3.11, 15.07], [5.29, 1.41, 15.35], [4.64, 10.14, 15.54], [3.29, 4.6, 15.94], [2.64, 2.73, 16.12], [1.65, 1.02, 16.41], [1.0, 6.09, 16.81], [2.64, 9.35, 16.89], [4.29, 2.0, 16.98], [3.64, 7.07, 17.37], [2.64, 5.36, 17.66], [1.99, 3.49, 17.85], [0.65, 8.56, 18.24], [0.0, 6.68, 18.43], [4.29, 4.98, 18.72], [3.64, 10.05, 19.11], [-0.0, 2.7, 19.2], [1.66, 5.97, 19.3], [0.99, 0.42, 19.7], [5.29, 9.31, 19.97], [4.62, 7.44, 20.17], [3.27, 1.93, 20.51], [2.65, 0.03, 20.73], [1.65, 8.92, 21.04], [1.03, 3.57, 21.35], [2.59, 6.64, 21.48], [4.3, 9.93, 21.61], [3.64, 4.45, 22.04], [2.65, 2.71, 22.21], [2.01, 0.82, 22.45], [0.49, 6.03, 22.9], [0.03, 4.02, 23.02], [4.3, 2.32, 23.22], [3.29, 6.67, 24.73], [0.02, 0.23, 23.81], [1.64, 3.19, 23.8], [0.26, 8.56, 24.5], [5.18, 6.65, 24.66], [5.07, 4.58, 24.91], [3.69, 8.65, 43.51], [5.12, 6.0, 43.49], [3.67, 3.36, 43.51], [5.1, 0.73, 43.47], [3.47, 6.83, 43.64], [0.03, 4.18, 43.75], [3.52, 1.55, 43.7], [0.0, 9.56, 43.7], [0.88, 3.48, 42.17], [2.62, 0.84, 42.16], [0.87, 8.8, 42.16], [2.62, 6.16, 42.14], [0.81, 1.5, 42.11], [2.65, 9.48, 42.13], [0.88, 6.82, 42.12], [2.65, 4.23, 42.13], [3.51, 8.77, 40.51], [5.28, 6.14, 40.51], [3.5, 3.49, 40.51], [5.27, 0.84, 40.51], [3.45, 6.78, 40.52], [0.02, 4.17, 40.54], [3.51, 1.51, 40.53], [0.01, 9.52, 40.53], [0.86, 3.47, 38.94], [2.64, 0.84, 38.94], [0.85, 8.8, 38.94], [2.63, 6.15, 38.94], [0.81, 1.49, 38.94], [2.65, 9.47, 38.94], [0.88, 6.82, 38.94], [2.64, 4.22, 38.94], [3.5, 8.78, 37.35], [5.28, 6.15, 37.35], [3.49, 3.5, 37.35], [5.28, 0.84, 37.35], [3.45, 6.79, 37.35], [0.01, 4.17, 37.35], [3.53, 1.52, 37.35], [5.28, 9.52, 37.35], [0.86, 3.47, 35.76], [2.64, 0.84, 35.76], [0.85, 8.8, 35.76], [2.63, 6.15, 35.76], [0.81, 1.49, 35.76], [2.65, 9.47, 35.76], [0.88, 6.82, 35.76], [2.64, 4.22, 35.76], [3.5, 8.78, 34.17], [5.28, 6.15, 34.17], [3.49, 3.5, 34.17], [5.28, 0.84, 34.17], [3.45, 6.79, 34.17], [0.01, 4.17, 34.17], [3.53, 1.52, 34.17], [5.28, 9.52, 34.17], [0.86, 3.47, 32.58], [2.64, 0.84, 32.58], [0.85, 8.8, 32.58], [2.63, 6.15, 32.58], [0.81, 1.49, 32.58], [2.65, 9.47, 32.58], [0.88, 6.82, 32.58], [2.64, 4.22, 32.58], [3.51, 8.77, 30.98], [5.28, 6.13, 31.0], [3.49, 3.5, 31.0], [5.27, 0.84, 30.99], [3.46, 6.79, 31.0], [5.29, 4.17, 31.01], [3.52, 1.52, 31.01], [0.01, 9.52, 30.99], [0.85, 3.47, 29.41], [2.62, 0.82, 29.45], [0.86, 8.81, 29.39], [2.63, 6.15, 29.41], [0.79, 1.48, 29.4], [2.67, 9.46, 29.38], [0.88, 6.83, 29.42], [2.62, 4.23, 29.46], [3.54, 8.8, 27.74], [5.25, 6.07, 27.9], [3.44, 3.51, 27.82], [5.23, 0.87, 27.79], [3.46, 6.81, 27.81], [5.24, 4.14, 27.85], [3.5, 1.54, 27.86], [0.04, 9.53, 27.77], [0.86, 3.45, 26.22], [2.42, 0.79, 26.5], [1.03, 8.8, 26.27], [2.63, 6.03, 26.29], [0.73, 1.52, 26.21], [2.72, 9.6, 26.18], [0.92, 6.82, 26.36], [2.51, 4.24, 26.4]], "relaxed_positions_A": [[3.18, 9.72, 6.66], [2.91, 7.9, 7.32], [2.02, 6.42, 6.65], [1.01, 0.94, 7.46], [2.6, 4.29, 7.78], [4.48, 7.19, 7.99], [3.61, 1.9, 8.02], [2.61, 0.16, 8.3], [1.99, 8.86, 8.77], [0.6, 3.42, 8.92], [5.28, 1.49, 9.06], [4.27, 10.4, 9.36], [3.61, 4.82, 9.89], [5.27, 8.17, 10.02], [1.64, 0.8, 9.96], [1.0, 5.81, 10.42], [5.28, 4.1, 10.71], [4.62, 2.24, 10.83], [3.29, 7.29, 11.33], [2.63, 5.42, 11.52], [1.64, 3.71, 11.77], [1.0, 8.79, 12.19], [2.64, 1.44, 12.27], [4.29, 4.69, 12.36], [3.64, 9.76, 12.76], [2.64, 8.06, 13.04], [1.99, 6.18, 13.23], [0.65, 0.65, 13.63], [0.0, 9.38, 13.81], [4.29, 7.67, 14.1], [3.64, 2.14, 14.5], [0.0, 5.39, 14.58], [1.65, 8.65, 14.67], [1.0, 3.11, 15.07], [5.29, 1.41, 15.35], [4.64, 10.14, 15.54], [3.29, 4.6, 15.94], [2.64, 2.73, 16.12], [1.65, 1.02, 16.41], [1.0, 6.09, 16.81], [2.64, 9.35, 16.89], [4.29, 2.0, 16.98], [3.64, 7.07, 17.37], [2.64, 5.36, 17.66], [1.99, 3.49, 17.85], [0.65, 8.56, 18.24], [0.0, 6.68, 18.43], [4.29, 4.98, 18.72], [3.64, 10.05, 19.11], [0.0, 2.7, 19.2], [1.66, 5.97, 19.29], [0.99, 0.41, 19.68], [5.28, 9.31, 19.98], [4.62, 7.44, 20.16], [3.26, 1.93, 20.47], [2.64, 0.03, 20.72], [1.65, 8.92, 21.02], [1.04, 3.58, 21.32], [2.6, 6.65, 21.54], [4.29, 9.92, 21.6], [3.65, 4.44, 21.99], [2.65, 2.72, 22.18], [2.01, 0.82, 22.41], [0.47, 6.02, 22.87], [0.03, 4.01, 22.99], [4.31, 2.31, 23.16], [3.27, 6.66, 24.68], [0.05, 0.24, 23.84], [1.63, 3.17, 23.76], [0.23, 8.54, 24.46], [5.16, 6.64, 24.64], [5.07, 4.57, 24.87], [3.67, 8.64, 43.5], [5.09, 5.98, 43.48], [3.65, 3.35, 43.49], [5.08, 0.71, 43.46], [3.45, 6.82, 43.63], [0.01, 4.17, 43.73], [3.49, 1.53, 43.69], [-0.02, 9.55, 43.68], [0.86, 3.46, 42.15], [2.6, 0.83, 42.14], [0.85, 8.79, 42.15], [2.6, 6.14, 42.12], [0.79, 1.48, 42.09], [2.63, 9.46, 42.11], [0.86, 6.81, 42.1], [2.63, 4.22, 42.12], [3.49, 8.76, 40.5], [5.25, 6.12, 40.49], [3.48, 3.48, 40.5], [5.25, 0.83, 40.49], [3.43, 6.77, 40.51], [-0.0, 4.15, 40.53], [3.49, 1.5, 40.52], [-0.01, 9.5, 40.52], [0.83, 3.46, 38.93], [2.62, 0.83, 38.93], [0.83, 8.78, 38.93], [2.61, 6.13, 38.93], [0.79, 1.47, 38.93], [2.63, 9.46, 38.93], [0.86, 6.81, 38.93], [2.62, 4.2, 38.93], [3.48, 8.76, 37.34], [5.26, 6.13, 37.34], [3.47, 3.48, 37.34], [5.25, 0.83, 37.34], [3.43, 6.77, 37.34], [-0.02, 4.16, 37.34], [3.5, 1.5, 37.34], [5.26, 9.5, 37.34], [0.83, 3.46, 35.75], [2.62, 0.83, 35.75], [0.83, 8.78, 35.75], [2.61, 6.13, 35.75], [0.79, 1.47, 35.75], [2.63, 9.46, 35.75], [0.86, 6.81, 35.75], [2.62, 4.2, 35.75], [3.48, 8.76, 34.16], [5.26, 6.13, 34.16], [3.47, 3.48, 34.16], [5.25, 0.83, 34.16], [3.43, 6.77, 34.16], [-0.02, 4.16, 34.16], [3.5, 1.5, 34.16], [5.26, 9.5, 34.16], [0.83, 3.46, 32.57], [2.62, 0.83, 32.57], [0.83, 8.78, 32.57], [2.61, 6.13, 32.57], [0.79, 1.47, 32.57], [2.63, 9.46, 32.57], [0.86, 6.81, 32.57], [2.62, 4.2, 32.57], [3.48, 8.76, 30.97], [5.26, 6.12, 30.99], [3.46, 3.49, 30.98], [5.25, 0.83, 30.98], [3.43, 6.78, 30.98], [5.26, 4.15, 30.99], [3.5, 1.51, 30.99], [-0.02, 9.51, 30.97], [0.83, 3.46, 29.39], [2.6, 0.81, 29.43], [0.84, 8.8, 29.37], [2.61, 6.14, 29.39], [0.77, 1.46, 29.39], [2.65, 9.45, 29.36], [0.86, 6.82, 29.4], [2.6, 4.22, 29.43], [3.51, 8.79, 27.72], [5.23, 6.06, 27.88], [3.42, 3.51, 27.79], [5.21, 0.86, 27.77], [3.44, 6.8, 27.78], [5.22, 4.13, 27.82], [3.48, 1.53, 27.84], [0.01, 9.52, 27.74], [0.85, 3.44, 26.22], [2.41, 0.78, 26.48], [1.0, 8.78, 26.25], [2.61, 6.0, 26.25], [0.71, 1.51, 26.18], [2.68, 9.58, 26.16], [0.9, 6.8, 26.33], [2.52, 4.22, 26.34]], "largest_force_eV_per_A": 0.061}, "notes_on_the_results": {"warnings": ["The joined cell has rearranged, moving an atom of O in SrSb₂O₆ by 1.2 Å, and another search could end elsewhere."]}, "run_times": ["structure search with the learned potential PET-MAD and D3 (168 atoms): 436 s on 16 vCPUs (AMD EPYC).", "r²SCAN+rVV10 potentials and edges of a bulk crystal in our DFT code, 2 runs (8 to 9 atoms): 5 to 8 s each on 16 vCPUs (AMD EPYC, Intel Xeon).", "HSE06 band edges of a bulk crystal in our DFT code, 2 runs (8 to 9 atoms): 9 to 14 s each on 16 vCPUs (AMD EPYC, Intel Xeon).", "r²SCAN+rVV10 relaxation of a slab in our DFT code, 3 runs (72 to 168 atoms): 55 to 569 s each on 16 vCPUs (AMD EPYC, Intel Xeon).", "r²SCAN+rVV10 single point of a slab in our DFT code, 3 runs (72 to 168 atoms): 21 to 403 s each on 16 vCPUs (AMD EPYC, Intel Xeon)."]}